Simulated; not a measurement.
{"formula": "HfTaSb", "space_group": "I4/mmm", "property": "orbital make-up of the electronic states", "method": {"name": "r²SCAN, with Löwdin's projections of the states", "program": "our DFT code", "known_error": "In our tests on 61 crystals, our DFT code and VASP agreed within 0.05 eV on a centre and 1 point on a share nine times in ten, but another choice of orbitals often changes a share by 10 to 60% of itself, and typically moves a centre by 0.1 eV, or by 0.3 for an early metal's d and 0.7 for a metal's p."}, "notes": ["Our DFT code projects the states on free atoms' orbitals, made orthogonal by Löwdin's method, and our own script averages over energy, so counts and shares are approximate.", "A shell's centre is the mean energy of the middle 80% of its filled states, over all its element's atoms, and its marks are the means around their 10% and 90% points. Its count includes its share of the bonds, so a formally empty shell has one too.", "Energies are from the Fermi level, and states are counted down to −17 eV. A shell may have gaps between its marks, so its centre is a mean and needn't be a level. Weight in a distant band can pull a mark far out, and the centre too.", "Densities of states are of both spins, and are converged to about 5%, except beside narrow peaks and in dips. Those at the Fermi level are averaged over about 0.1 eV, so beside a steep edge they take in its tail.", "The rest of the states lies in shells that aren't named, such as most elements' outer s, or in no orbital, as between the atoms. Most metals' empty p shells aren't projected on, so their neighbours' counts and shares take in part of that weight.", "These states are calculated without spin–orbit coupling, which would split Hf 5d, Sb 5p and Ta 5d."], "values": {"filled_shells": {"Hf 5d": {"electrons_per_atom": 3.2, "centre_eV": -2.53, "lower_mark_eV": -6.9, "upper_mark_eV": -0.5}, "Ta 5d": {"electrons_per_atom": 4.2, "centre_eV": -2.35, "lower_mark_eV": -5.5, "upper_mark_eV": -0.7}, "Sb 5s": {"electrons_per_atom": 1.4, "centre_eV": -10.99, "lower_mark_eV": -11.8, "upper_mark_eV": -8.4}, "Sb 5p": {"electrons_per_atom": 3.6, "centre_eV": -4.4, "lower_mark_eV": -6.3, "upper_mark_eV": -2.3}}, "states_at_the_fermi_level_per_eV_per_atom": 0.4, "mean_states_per_eV_per_atom_in_ranges_from_the_fermi_level": {"−1.5 to 0 eV": 0.67, "−0.3 to 0 eV": 0.49, "0 to 0.3 eV": 0.39, "0 to 1.5 eV": 0.53}, "shares_at_the_fermi_level_percent": {"Hf 5d": 49, "Ta 5d": 37, "Sb 5p": 6, "Sb 5s": 1, "the rest": 7}, "states_at_the_fermi_level_per_eV_per_atom_of_its_element": {"Hf 5d": 0.58, "Ta 5d": 0.45, "Sb 5s": 0.01, "Sb 5p": 0.076}}, "structure": {"cell": {"a": 4.122, "c": 14.655}, "sites": [["Hf", "4e", 0, 0, 0.1603], ["Ta", "4c", 0, 0.5, 0], ["Sb", "4e", 0, 0, 0.3583]], "relaxed_in": "r²SCAN", "starting_structure": "a guess, made by putting other elements into a structure that a learned potential had relaxed, and scaling its cell"}, "ground_state": {"method": "r²SCAN", "program": "our DFT code", "energy_above_hull_meV_per_atom": 17, "magnetic_order": "none"}, "notes_on_the_results": {"notes": ["Within 1.5 eV of the Fermi level the density of states, per eV and atom and averaged over about 0.1 eV, is highest (1.08) at −1.40 eV. It stays above half of that from −2.12 to −0.78 eV, which reaches beyond those 1.5 eV. Within 1.5 eV of the Fermi level it is lowest (0.34) at −0.50 eV."]}, "run_times": {"this_property": ["Our DFT code, r²SCAN single point with density of states (6 atoms, 9×9×9 k-mesh, 17×17×17 k-mesh for the density of states): 19 s on 16 vCPUs (AMD EPYC)."]}}